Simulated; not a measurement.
{"reaction": "MoF3I3 + HI → MoF2I4 + HF", "what": "Protolysis in the gas: the I of HI takes the place of F on Mo, and that leaves with its H.", "about": "One reaction of two uncharged molecules in the gas. The first is a precursor for atomic layer or chemical vapour deposition, a fragment of one or the product of its earlier exchanges, and the other a co-reactant, etchant, by-product or radical that it may meet. Such reactions run where doses overlap, and are only analogues of those on a surface. The reaction was listed by rule, so the same pair may react faster in another way, and its molecules may never have been made. Each is taken as a monomer, though some, such as BH3 and many of Al's, dimerise. Formulas show which atoms are joined, and no multiple bonds.", "method": {"program": "PySCF 2.15.1, in Gaussian basis sets with density fitting. Elements beyond Kr have scalar-relativistic core potentials, and lighter ones no relativity.", "search": "The learned potential OrbMol-v2 searched each molecule's shapes, conformers and spins. It sought the path from random guesses with the bonds half made, and by drawing the free molecules together, and followed each saddle down on both sides. Isomers of one complex are taken to interconvert freely.", "structures": "The lowest few forms of each molecule and the lowest path's saddles were relaxed in ωB97X-D3(BJ), in def2-TZVP with def2-SVP on C and H. So were that path's intermediates, and the reactants' complex and the deepest one where the potential binds them by over 34 kJ/mol, in one whole spin. That functional also gave the harmonic vibrations (by finite differences), the dipoles, the Mayer bond orders and the Hirshfeld charges, whose free atoms are spherical, spin-restricted Hartree–Fock ones."}, "no_result": "No minimum was found in which MoF2I4 stays as it's written. In ωB97X-D3(BJ) its one start relaxed to a form in which a new I–I bond has formed. So no path was sought.", "run_times": ["search over shapes, conformers and spins, with the learned potential OrbMol-v2, 4 runs (2 to 7 atoms): 7 to 26 s each on 4 vCPUs (AMD EPYC, Intel Xeon).", "ωB97X-D3(BJ) relaxations and vibrations, and single points in four functionals, in PySCF (7 atoms): 1,020 s on 8 vCPUs (AMD EPYC).", "ωB97X-D3(BJ) relaxations and vibrations, and single points in four functionals, in PySCF, 2 runs (2 atoms): 10 to 11 s each on 4 vCPUs (AMD EPYC).", "ωB97X-D3(BJ) relaxations and vibrations, and single points in four functionals, in PySCF (7 atoms): 949 s on 16 vCPUs (AMD EPYC)."]}